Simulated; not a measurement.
{"material": "Fm-3m BaO(100) on C2/c V₂Se₉(110)", "family": "junctions of semiconductors and insulators", "design": {"substrate": "V2Se9", "film": "BaO", "fit": 1}, "method": "One abrupt interface between two stoichiometric slabs in vacuum, at 0 K, with the film strained to the substrate. Indices are on the axes of each space group's standard setting. Each crystal was relaxed beforehand in r²SCAN+rVV10 in VASP. The learned potential PET-MAD ranked its faces and endings, and with D3 chose the arrangement, and but for magnetic metals and some other magnets set the film's thinning and inner displacements and each slab's far face, which DFT holds as they are. r²SCAN+rVV10 in our DFT code (PAW, 480 eV, dipole correction) relaxed up to 6 Å on each side of the interface, and the same atoms of each slab alone, for up to three pairs of endings. The values are those of the pair with the highest work of separation less the cost of its two cuts, which is the potential's less what the bare slabs gain in DFT. Band edges are those of the unstrained bulk crystals in HSE06, plus any spin–orbit shift from r²SCAN in VASP, lined up by the atoms' potentials in each slab's middle, and followed to the interface along any field there.", "check_against_measurements": {"summary": "The valence offsets were compared with published measurements on 103 pairs, whatever face was measured, and the conduction offsets on 40, many of them derived from measured gaps. They were 0.91 and 0.93 eV off (root mean square). Half of the valence offsets were within 0.38 eV, but 19 missed by over 1 eV, and the worst by 3.9 eV. Sorted afterwards, those with a face that is said to be made neutral by a partly filled plane, or with a warning of a field, did no better than predicting no change, and those with a gap of over 6 eV were about 1.2 eV off. The work and the dipole are unchecked. About a fifth of the library was added after this comparison: most of its magnets, ordered alloys and semimetals, every crystal of over 24 atoms, and those with Pr, Nd or a noble gas.", "properties": {"valence offset": {"bar": "missed, with a mean error in a change of 0.92 eV, against a bar of 0.35 and 1.76 for predicting no change", "least_change_taken_as_resolved": "0.95 eV"}, "conduction offset": {"bar": "missed, with a mean error in a change of 0.70 eV, against a bar of 0.35 and 1.42 for predicting no change", "least_change_taken_as_resolved": "0.95 eV"}}}, "known_limit": "Our DFT code often warns that a k-mesh, which is shifted off Γ, lacks the crystal's symmetry. For 107 bulk crystals with that warning, the HSE06 gaps were within 0.1 eV of VASP's. Its effect on the slabs is untested.", "warnings": ["Nothing tests how far the two crystals would react in time, or whether this interface could be grown. Other faces, endings or oxygen contents can give very different values."], "caution": "Some of these results are doubtful; see the notes after them.", "substrate": {"formula": "V2Se9", "space_group": "C2/c", "lattice_lengths_A": [10.542, 12.554, 8.15], "face": "(110)", "cells_in_the_ending": 1, "outer_planes_before_relaxing": "Se, Se at 0.7 Å, VSe at 1.1 Å, Se₄ at 2.4 Å (the cut goes through a plane of Se₂, and leaves it partly filled, with Se)", "on_the_relaxed_bare_face": "each element's outermost atom lies at a depth of 0.0 Å for Se and 1.8 Å for V", "hse06_gap_eV": 1.53, "r2scan_rvv10_gap_without_spin_orbit_coupling_eV": 0.8, "spin_orbit_coupling_included": true, "bare_ionisation_energy_eV": 5.71, "bare_electron_affinity_eV": 4.18}, "film": {"formula": "BaO", "space_group": "Fm-3m", "lattice_lengths_A": [5.516, 5.516, 5.516], "face": "(100)", "cells_in_the_ending": 1, "outer_planes_before_relaxing": "BaO, BaO at 2.8 Å", "on_the_relaxed_bare_face": "each element's outermost atom lies at a depth of 0.0 Å for Ba and 0.1 Å for O", "note": "The lattice lengths are the unstrained crystal's, and the bare levels the strained film's.", "hse06_gap_eV": 3.23, "r2scan_rvv10_gap_without_spin_orbit_coupling_eV": 2.27, "spin_orbit_coupling_included": true, "bare_ionisation_energy_eV": 3.96, "bare_electron_affinity_eV": 0.74}, "fit": "9 cells of BaO(100) on 2 of V₂Se₉(110), with [01-1] along [1-12], in 133.3 Å² and 258 atoms; the film is strained by +2.1% and −4.6% in the plane and +0.9% along its normal", "values": {"valence_offset_eV": -0.06, "conduction_offset_eV": 1.64, "work_of_separation_J_per_m2": 0.38, "shortest_distance_across_A": 3.35, "interface_dipole_eV": -1.8, "alignment": "between types I and II, as the two valence edges are nearly level"}, "standard_errors": {}, "definitions": {"valence_offset_eV": "The film's valence edge less the substrate's.", "conduction_offset_eV": "The film's conduction edge less the substrate's.", "work_of_separation_J_per_m2": "The energy to part the interface into two relaxed slabs, with the film still strained.", "shortest_distance_across_A": "The shortest distance between an atom of the substrate and one of the film.", "interface_dipole_eV": "How far joining raises the film's levels against the substrate's, from where a common vacuum level puts them."}, "search": ["the learned potential PET-MAD, with D3's dispersion, relaxed 32 placings, and has a work of separation of 0.54 J/m² for this one", "V₂Se₉ ends, before relaxing and in one cell of its face, in Se, Se at 0.7 Å, VSe at 1.1 Å, Se₄ at 2.4 Å (the cut goes through a plane of Se₂, and leaves it partly filled, with Se)", "BaO ends, before relaxing and in one cell of its face, in BaO, BaO at 2.8 Å"], "other_endings": [], "bonding": "shortest distance across 3.35 Å (Ba–Se, the film's atom first); contacts within 1.17 times their covalent radii and 0.7 Å of both atoms' shortest: Ba–Se 8.3 per nm² at 3.35–3.82 Å, Ba–V 0.8 per nm² at 4.02 Å", "structure": {"cell_A": [[7.595, 8.178, 0.0], [-8.705, 8.178, 0.0], [0.0, 0.0, 56.0]], "symbols": "Se Se V Se Se Se Se Se V Se Se Se Se V Se Se Se Se Se V Se Se Se Se V Se Se Se Se Se V Se Se Se Se V Se Se Se Se Se V Se Se Se Se V Se Se Se Se Se V Se Se Se Se V Se Se Se Se Se V Se Se Se Se V Se Se Se Se Se V Se Se Se Se V Se Se Se Se Se V Se Se Se Se V Se Se Se Se Se V Se Se Se Se V Se Se Se Se Se V Se Se Se Se V Se Se Se Se Se V Se Se Se Se V Se Se Se Se Se V Se Se Ba O Ba O Ba O Ba O Ba O Ba O Ba O Ba O Ba O Ba O Ba O Ba O Ba O Ba O Ba O Ba O Ba O Ba O Ba O Ba O Ba O Ba O Ba O Ba O Ba O Ba O Ba O Ba O Ba O Ba O Ba O Ba O Ba O Ba O Ba O Ba O Ba O Ba O Ba O Ba O Ba O Ba O Ba O Ba O Ba O Ba O Ba O Ba O Ba O Ba O Ba O Ba O Ba O Ba O Ba O Ba O Ba O Ba O Ba O Ba O Ba O Ba O Ba O", "substrate_atoms": 132, "positions_from_the_learned_potential_A": [[5.01, 5.8, 6.52], [-5.6, 11.34, 7.36], [-3.28, 12.27, 8.18], [-1.68, 13.99, 7.62], [1.71, 4.21, 8.93], [-3.16, 9.85, 8.51], [2.64, 7.87, 9.1], [-7.53, 8.99, 9.07], [-5.54, 10.36, 9.7], [-1.34, 11.2, 9.32], [-4.29, 12.8, 10.14], [0.35, 6.11, 11.19], [6.15, 7.09, 11.2], [-6.56, 8.38, 11.31], [-4.46, 9.69, 11.85], [2.25, 2.63, 12.0], [-0.86, 8.91, 12.16], [2.79, 6.32, 12.16], [-2.39, 12.47, 13.33], [-1.39, 14.79, 13.43], [1.61, 7.54, 13.79], [0.14, 4.53, 14.48], [5.24, 7.46, 14.57], [3.77, 4.44, 15.26], [-2.49, 13.55, 15.62], [-1.49, 15.86, 15.72], [2.58, 5.66, 16.89], [-2.46, 11.25, 16.89], [-5.01, 9.33, 17.1], [1.72, 2.32, 17.12], [-4.91, 11.78, 17.75], [-1.28, 13.08, 17.8], [5.0, 5.89, 17.86], [0.93, 7.55, 19.24], [-1.49, 8.54, 19.3], [-6.01, 9.84, 19.35], [-3.94, 11.12, 19.98], [2.79, 4.11, 20.0], [0.25, 2.19, 20.2], [3.35, 7.78, 20.21], [-1.84, 13.93, 21.37], [-0.28, 8.07, 21.48], [-5.98, 9.0, 21.84], [0.69, 5.98, 22.52], [-2.35, 8.91, 22.62], [4.32, 5.9, 23.3], [-1.94, 15.01, 23.67], [0.18, 0.96, 23.77], [3.19, 7.22, 24.88], [-1.95, 12.71, 24.94], [-4.62, 10.89, 25.12], [2.14, 3.93, 25.35], [4.32, 5.12, 25.78], [-0.21, 6.33, 25.89], [5.57, 7.37, 25.87], [-7.0, 9.07, 26.8], [-1.58, 10.65, 28.89], [-5.43, 11.32, 27.44], [-3.43, 12.7, 28.03], [3.26, 5.64, 27.99], [1.05, 3.59, 29.19], [-3.88, 9.18, 28.08], [6.96, 7.54, 29.39], [0.99, 1.16, 28.89], [-5.38, 10.09, 29.64], [1.12, 7.24, 29.93], [-3.14, 5.8, 6.52], [2.55, 11.34, 7.36], [-2.72, 4.1, 8.18], [-1.12, 5.81, 7.62], [1.16, 12.38, 8.93], [4.99, 9.85, 8.51], [-5.51, 7.87, 9.1], [0.62, 8.99, 9.07], [2.61, 10.36, 9.7], [-0.78, 3.02, 9.32], [-3.74, 4.62, 10.14], [-0.2, 14.29, 11.19], [-2.0, 7.09, 11.2], [1.58, 8.38, 11.31], [3.69, 9.69, 11.85], [1.7, 10.81, 12.0], [-0.31, 0.73, 12.16], [-5.36, 6.32, 12.16], [-1.84, 4.3, 13.33], [-0.84, 6.61, 13.43], [-6.54, 7.54, 13.79], [-0.42, 12.7, 14.48], [-2.91, 7.46, 14.57], [-4.38, 4.44, 15.26], [-1.94, 5.37, 15.62], [-0.93, 7.68, 15.72], [-5.57, 5.66, 16.89], [-1.91, 3.07, 16.89], [3.14, 9.33, 17.1], [1.17, 10.5, 17.12], [3.24, 11.78, 17.75], [-0.73, 4.9, 17.8], [-3.15, 5.89, 17.86], [-7.22, 7.55, 19.24], [6.66, 8.54, 19.3], [2.14, 9.84, 19.35], [4.21, 11.12, 19.98], [2.24, 12.29, 20.0], [-0.31, 10.37, 20.2], [-4.8, 7.78, 20.21], [-1.28, 5.75, 21.37], [-8.43, 8.07, 21.48], [2.17, 9.0, 21.84], [0.14, 14.16, 22.52], [5.8, 8.91, 22.62], [-3.83, 5.9, 23.3], [-1.38, 6.83, 23.67], [-0.38, 9.14, 23.77], [-4.97, 7.23, 24.87], [-1.4, 4.54, 24.96], [3.54, 10.9, 25.12], [1.59, 12.11, 25.34], [-3.84, 5.14, 25.79], [-0.76, 14.49, 25.89], [-2.58, 7.38, 25.85], [1.15, 9.17, 26.87], [-1.07, 2.47, 28.72], [2.73, 11.36, 27.44], [-2.88, 4.6, 28.03], [-4.92, 5.67, 27.99], [0.46, 11.87, 29.23], [4.24, 9.27, 28.1], [-1.11, 7.58, 29.36], [0.48, 9.4, 28.99], [2.82, 10.24, 29.71], [-7.12, 7.31, 30.0], [-5.72, 6.1, 49.48], [2.06, 11.54, 49.33], [2.06, 11.56, 46.73], [-5.72, 6.11, 46.79], [-5.72, 6.11, 43.93], [2.06, 11.56, 43.93], [2.06, 11.56, 41.14], [-5.72, 6.11, 41.14], [-5.72, 6.11, 38.36], [2.06, 11.56, 38.36], [2.06, 11.54, 35.55], [-5.71, 6.1, 35.54], [-0.65, 11.58, 32.61], [2.09, 11.54, 32.98], [-3.19, 8.83, 49.48], [-3.0, 6.09, 49.33], [-3.0, 6.11, 46.73], [-3.19, 8.83, 46.79], [-3.19, 8.83, 43.93], [-3.0, 6.11, 43.93], [-3.0, 6.11, 41.14], [-3.19, 8.83, 41.14], [-3.19, 8.83, 38.36], [-3.0, 6.11, 38.36], [-3.0, 6.11, 35.52], [-3.19, 8.83, 35.71], [-5.68, 6.08, 32.82], [-3.01, 6.13, 32.92], [-0.65, 11.56, 49.48], [-0.47, 8.82, 49.33], [-0.47, 8.84, 46.73], [-0.66, 11.56, 46.79], [-0.66, 11.56, 43.93], [-0.47, 8.83, 43.93], [-0.47, 8.83, 41.14], [-0.66, 11.56, 41.14], [-0.66, 11.56, 38.36], [-0.47, 8.83, 38.36], [-0.53, 8.86, 35.55], [-0.65, 11.56, 35.65], [-3.15, 8.87, 32.43], [-0.55, 8.94, 33.0], [-2.82, 3.38, 49.48], [4.96, 8.82, 49.33], [4.97, 8.84, 46.73], [-2.82, 3.38, 46.79], [-2.82, 3.38, 43.93], [4.96, 8.83, 43.93], [4.96, 8.83, 41.14], [-2.82, 3.38, 41.14], [-2.82, 3.38, 38.36], [4.96, 8.83, 38.36], [4.97, 8.81, 35.54], [-2.82, 3.38, 35.62], [2.21, 8.8, 32.86], [4.96, 8.83, 32.98], [-0.28, 6.1, 49.48], [-0.1, 3.37, 49.33], [-0.1, 3.38, 46.73], [-0.29, 6.11, 46.79], [-0.29, 6.11, 43.93], [-0.1, 3.38, 43.93], [-0.1, 3.38, 41.14], [-0.29, 6.11, 41.14], [-0.29, 6.11, 38.36], [-0.1, 3.38, 38.36], [-0.12, 3.37, 35.54], [-0.29, 6.11, 35.53], [-2.8, 3.31, 32.61], [-0.14, 3.38, 32.97], [2.25, 8.83, 49.48], [2.43, 6.09, 49.33], [2.43, 6.11, 46.73], [2.24, 8.83, 46.79], [2.25, 8.83, 43.93], [2.43, 6.11, 43.93], [2.43, 6.11, 41.14], [2.25, 8.83, 41.14], [2.25, 8.83, 38.36], [2.43, 6.11, 38.36], [2.45, 6.08, 35.57], [2.24, 8.82, 35.58], [-0.34, 6.1, 32.77], [2.52, 6.06, 33.01], [0.09, 0.65, 49.48], [-0.84, 14.27, 49.33], [-0.84, 14.29, 46.73], [0.08, 0.65, 46.79], [0.08, 0.65, 43.93], [-0.84, 14.28, 43.93], [-0.84, 14.28, 41.14], [0.08, 0.65, 41.14], [0.08, 0.65, 38.36], [-0.84, 14.28, 38.36], [-0.86, 14.27, 35.56], [0.09, 0.66, 35.57], [5.16, 6.12, 32.6], [-0.92, 14.24, 33.03], [2.62, 3.38, 49.48], [-5.91, 8.82, 49.33], [-5.9, 8.84, 46.73], [2.61, 3.38, 46.79], [2.62, 3.38, 43.93], [-5.9, 8.83, 43.93], [-5.9, 8.83, 41.14], [2.62, 3.38, 41.14], [2.62, 3.38, 38.36], [-5.9, 8.83, 38.36], [-5.87, 8.84, 35.54], [2.61, 3.38, 35.57], [0.1, 0.64, 32.73], [-5.84, 8.84, 32.99], [5.15, 6.1, 49.48], [-3.37, 11.54, 49.33], [-3.37, 11.56, 46.73], [5.14, 6.11, 46.79], [5.15, 6.11, 43.93], [-3.37, 11.56, 43.93], [-3.37, 11.56, 41.14], [5.15, 6.11, 41.14], [5.15, 6.11, 38.36], [-3.37, 11.56, 38.36], [-3.35, 11.55, 35.48], [5.14, 6.11, 35.64], [2.59, 3.4, 32.73], [-3.35, 11.54, 32.9]], "relaxed_positions_A": [[5.01, 5.8, 6.52], [-5.6, 11.34, 7.36], [-3.28, 12.27, 8.18], [-1.68, 13.99, 7.62], [1.71, 4.21, 8.93], [-3.16, 9.85, 8.51], [2.64, 7.87, 9.1], [-7.53, 8.99, 9.07], [-5.54, 10.36, 9.7], [-1.34, 11.2, 9.32], [-4.29, 12.8, 10.14], [0.35, 6.11, 11.19], [6.15, 7.09, 11.2], [-6.56, 8.38, 11.31], [-4.46, 9.69, 11.85], [2.25, 2.63, 12.0], [-0.86, 8.91, 12.16], [2.79, 6.32, 12.16], [-2.39, 12.47, 13.33], [-1.39, 14.79, 13.43], [1.61, 7.54, 13.79], [0.14, 4.53, 14.48], [5.24, 7.46, 14.57], [3.77, 4.44, 15.26], [-2.49, 13.55, 15.62], [-1.49, 15.86, 15.72], [2.58, 5.66, 16.89], [-2.46, 11.25, 16.89], [-5.01, 9.33, 17.1], [1.72, 2.32, 17.12], [-4.91, 11.78, 17.75], [-1.28, 13.08, 17.8], [5.0, 5.89, 17.86], [0.93, 7.55, 19.24], [-1.49, 8.54, 19.3], [-6.01, 9.84, 19.35], [-3.94, 11.12, 19.98], [2.79, 4.11, 20.0], [0.25, 2.19, 20.2], [3.35, 7.78, 20.21], [-1.84, 13.93, 21.37], [-0.28, 8.07, 21.48], [-5.98, 9.0, 21.84], [0.69, 5.98, 22.52], [-2.35, 8.91, 22.62], [4.32, 5.9, 23.3], [-1.94, 15.01, 23.67], [0.18, 0.96, 23.77], [3.17, 7.2, 24.89], [-1.94, 12.7, 24.96], [-4.58, 10.89, 25.17], [2.15, 3.91, 25.32], [4.33, 5.13, 25.77], [-0.2, 6.36, 25.87], [5.57, 7.38, 25.88], [-6.93, 9.12, 26.79], [-1.56, 10.63, 28.74], [-5.47, 11.27, 27.49], [-3.44, 12.68, 28.03], [3.26, 5.64, 27.95], [1.08, 3.67, 29.09], [-3.86, 9.19, 28.22], [7.04, 7.52, 29.36], [1.02, 1.23, 28.87], [-5.38, 10.19, 29.72], [1.24, 7.31, 29.98], [-3.14, 5.8, 6.52], [2.55, 11.34, 7.36], [-2.72, 4.1, 8.18], [-1.12, 5.81, 7.62], [1.16, 12.38, 8.93], [4.99, 9.85, 8.51], [-5.51, 7.87, 9.1], [0.62, 8.99, 9.07], [2.61, 10.36, 9.7], [-0.78, 3.02, 9.32], [-3.74, 4.62, 10.14], [-0.2, 14.29, 11.19], [-2.0, 7.09, 11.2], [1.58, 8.38, 11.31], [3.69, 9.69, 11.85], [1.7, 10.81, 12.0], [-0.31, 0.73, 12.16], [-5.36, 6.32, 12.16], [-1.84, 4.3, 13.33], [-0.84, 6.61, 13.43], [-6.54, 7.54, 13.79], [-0.42, 12.7, 14.48], [-2.91, 7.46, 14.57], [-4.38, 4.44, 15.26], [-1.94, 5.37, 15.62], [-0.93, 7.68, 15.72], [-5.57, 5.66, 16.89], [-1.91, 3.07, 16.89], [3.14, 9.33, 17.1], [1.17, 10.5, 17.12], [3.24, 11.78, 17.75], [-0.73, 4.9, 17.8], [-3.15, 5.89, 17.86], [-7.22, 7.55, 19.24], [6.66, 8.54, 19.3], [2.14, 9.84, 19.35], [4.21, 11.12, 19.98], [2.24, 12.29, 20.0], [-0.31, 10.37, 20.2], [-4.8, 7.78, 20.21], [-1.28, 5.75, 21.37], [-8.43, 8.07, 21.48], [2.17, 9.0, 21.84], [0.14, 14.16, 22.52], [5.8, 8.91, 22.62], [-3.83, 5.9, 23.3], [-1.38, 6.83, 23.67], [-0.38, 9.14, 23.77], [-4.98, 7.21, 24.88], [-1.39, 4.54, 24.99], [3.55, 10.91, 25.21], [1.59, 12.12, 25.33], [-3.84, 5.15, 25.8], [-0.75, 14.51, 25.86], [-2.58, 7.4, 25.87], [1.22, 9.2, 26.86], [-1.08, 2.45, 28.61], [2.66, 11.34, 27.52], [-2.91, 4.59, 28.07], [-4.93, 5.69, 27.96], [0.5, 11.91, 29.13], [4.27, 9.28, 28.22], [-1.0, 7.56, 29.37], [0.54, 9.43, 28.98], [2.85, 10.32, 29.81], [-7.06, 7.44, 30.07], [-5.7, 6.1, 49.49], [2.08, 11.54, 49.34], [2.08, 11.56, 46.74], [-5.71, 6.1, 46.8], [-5.7, 6.1, 43.94], [2.08, 11.56, 43.94], [2.08, 11.56, 41.15], [-5.7, 6.1, 41.15], [-5.7, 6.1, 38.37], [2.08, 11.56, 38.37], [2.08, 11.55, 35.56], [-5.69, 6.09, 35.54], [-0.64, 11.57, 32.63], [2.1, 11.54, 33.0], [-3.17, 8.83, 49.49], [-2.99, 6.09, 49.34], [-2.98, 6.11, 46.74], [-3.17, 8.83, 46.8], [-3.17, 8.83, 43.94], [-2.98, 6.1, 43.94], [-2.98, 6.1, 41.15], [-3.17, 8.83, 41.15], [-3.17, 8.83, 38.37], [-2.98, 6.1, 38.37], [-2.98, 6.11, 35.53], [-3.17, 8.83, 35.61], [-5.67, 6.06, 32.8], [-2.98, 6.11, 32.95], [-0.64, 11.55, 49.49], [-0.46, 8.81, 49.34], [-0.45, 8.83, 46.74], [-0.64, 11.55, 46.8], [-0.64, 11.56, 43.94], [-0.45, 8.83, 43.94], [-0.45, 8.83, 41.15], [-0.64, 11.56, 41.15], [-0.64, 11.56, 38.37], [-0.45, 8.83, 38.37], [-0.5, 8.85, 35.55], [-0.64, 11.56, 35.58], [-3.15, 8.85, 32.52], [-0.5, 8.91, 33.02], [-2.8, 3.37, 49.49], [4.98, 8.81, 49.34], [4.98, 8.83, 46.74], [-2.8, 3.38, 46.8], [-2.8, 3.38, 43.94], [4.98, 8.83, 43.94], [4.98, 8.83, 41.15], [-2.8, 3.38, 41.15], [-2.8, 3.38, 38.37], [4.98, 8.83, 38.37], [4.99, 8.82, 35.56], [-2.8, 3.38, 35.56], [2.25, 8.81, 32.85], [4.98, 8.84, 33.01], [-0.27, 6.1, 49.49], [-0.09, 3.36, 49.34], [-0.08, 3.38, 46.74], [-0.27, 6.1, 46.8], [-0.27, 6.1, 43.94], [-0.08, 3.38, 43.94], [-0.08, 3.38, 41.15], [-0.27, 6.1, 41.15], [-0.27, 6.1, 38.37], [-0.08, 3.38, 38.37], [-0.1, 3.38, 35.55], [-0.27, 6.11, 35.53], [-2.78, 3.34, 32.63], [-0.11, 3.4, 32.99], [2.26, 8.83, 49.49], [2.45, 6.09, 49.34], [2.45, 6.11, 46.74], [2.26, 8.83, 46.8], [2.26, 8.83, 43.94], [2.45, 6.1, 43.94], [2.45, 6.1, 41.15], [2.26, 8.83, 41.15], [2.26, 8.83, 38.37], [2.45, 6.1, 38.37], [2.46, 6.09, 35.57], [2.26, 8.82, 35.58], [-0.3, 6.12, 32.72], [2.53, 6.06, 33.03], [0.1, 0.65, 49.49], [-0.83, 14.27, 49.34], [-0.82, 14.28, 46.74], [0.1, 0.65, 46.8], [0.1, 0.65, 43.94], [-0.82, 14.28, 43.94], [-0.82, 14.28, 41.15], [0.1, 0.65, 41.15], [0.1, 0.65, 38.37], [-0.82, 14.28, 38.37], [-0.83, 14.27, 35.56], [0.11, 0.66, 35.55], [5.19, 6.12, 32.63], [-0.85, 14.26, 33.03], [2.63, 3.37, 49.49], [-5.89, 8.81, 49.34], [-5.88, 8.83, 46.74], [2.63, 3.38, 46.8], [2.63, 3.38, 43.94], [-5.89, 8.83, 43.94], [-5.89, 8.83, 41.15], [2.63, 3.38, 41.15], [2.63, 3.38, 38.37], [-5.89, 8.83, 38.37], [-5.86, 8.83, 35.54], [2.63, 3.38, 35.54], [0.09, 0.65, 32.74], [-5.81, 8.81, 33.02], [5.17, 6.1, 49.49], [-3.36, 11.54, 49.34], [-3.35, 11.56, 46.74], [5.16, 6.1, 46.8], [5.16, 6.1, 43.94], [-3.35, 11.56, 43.94], [-3.35, 11.56, 41.15], [5.16, 6.1, 41.15], [5.16, 6.1, 38.37], [-3.35, 11.56, 38.37], [-3.34, 11.55, 35.5], [5.17, 6.1, 35.56], [2.6, 3.42, 32.76], [-3.34, 11.56, 32.94]], "largest_force_eV_per_A": 0.034}, "notes_on_the_results": {"warnings": ["Alone, the slab of V₂Se₉ carries a field, by which its bare levels were moved 0.14 eV.", "Alone, the slab of V₂Se₉ has states deep in its gap, as a face that isn't fully reconstructed does. Its bare levels, the dipole and the work may therefore be far from a real surface's, and so may the line-up where the crystals hardly bond.", "The slab of BaO carries a field, by which its levels are put 0.17 eV higher at the interface than in its middle. The values are less sure for that.", "The joined cell has next to no gap in r²SCAN, so the offsets depend on how the states there are filled.", "The joined cell has rearranged, moving an atom of Se in V₂Se₉ by 1.7 Å, and another search could end elsewhere."]}, "run_times": ["structure search with the learned potential PET-MAD and D3 (258 atoms): 781 s on 16 vCPUs (AMD EPYC).", "r²SCAN+rVV10 potentials and edges of a bulk crystal in our DFT code, 2 runs (2 to 22 atoms): 4 to 25 s each on 16 vCPUs (AMD EPYC, Intel Xeon).", "HSE06 band edges of a bulk crystal in our DFT code (22 atoms): 12 s on 60 vCPUs (AMD EPYC).", "HSE06 band edges of a bulk crystal in our DFT code (2 atoms): 5 s on 16 vCPUs (AMD EPYC).", "r²SCAN+rVV10 relaxation of a slab in our DFT code (258 atoms): 2,099 s on 60 vCPUs (Intel Xeon).", "r²SCAN+rVV10 single point of a slab in our DFT code (258 atoms): 923 s on 60 vCPUs (Intel Xeon).", "r²SCAN+rVV10 relaxation of a slab in our DFT code, 2 runs (126 to 132 atoms): 162 to 653 s each on 16 vCPUs (Intel Xeon).", "r²SCAN+rVV10 single point of a slab in our DFT code, 2 runs (126 to 132 atoms): 96 to 292 s each on 16 vCPUs (Intel Xeon).", "r²SCAN+rVV10 relaxation of a slab in our DFT code, with no result as it stopped with an error, 2 runs: 2,646 to 2,880 s each on 16 vCPUs (Intel Xeon).", "r²SCAN+rVV10 single point of a slab in our DFT code, with no result as it stopped with an error, 2 runs: 659 to 692 s each on 16 vCPUs (Intel Xeon)."]}